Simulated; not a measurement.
{"material": "Pm-3m ErMg(100) on P-4m2 InGaAs₂(001) [zincblende (100)]", "family": "metals on semiconductors and insulators", "design": {"substrate": "InGaAs2", "film": "ErMg", "fit": 1}, "method": "One abrupt interface between two stoichiometric slabs in vacuum, at 0 K, with the film strained to the substrate. Indices are on the axes of each space group's standard setting. Each crystal was relaxed beforehand in r²SCAN+rVV10 in VASP. The learned potential PET-MAD ranked its faces and endings, and with D3 chose the arrangement, and but for magnetic metals and some other magnets set the film's thinning and inner displacements and each slab's far face, which DFT holds as they are. r²SCAN+rVV10 in our DFT code (PAW, 480 eV, dipole correction) relaxed up to 6 Å on each side of the interface, and the same atoms of each slab alone, for up to three pairs of endings. The values are those of the pair with the highest work of separation less the cost of its two cuts, which is the potential's less what the bare slabs gain in DFT. Band edges are those of the unstrained bulk crystals in HSE06, plus any spin–orbit shift from r²SCAN in VASP, lined up by the atoms' potentials in each slab's middle, and followed to the interface along any field there.", "check_against_measurements": {"summary": "The barriers were compared with published measurements on 249 pairs, whatever face was measured and with a pair's two barriers related by its measured gap, and were 0.45 eV off for electrons and 0.53 for holes (root mean square), with the largest misses on wide gaps. Their differences between two substrates under one metal beat predicting none, though for electrons only narrowly without the gaps of over 5 eV, but those between two metals on one substrate didn't: they were 0.44 eV off against 0.38, though 70% of those measured at 0.2 eV or more had the right sign. The works were compared with those of 62 pairs, mostly from liquid drops on ceramics or glass and then raised by 28% (the median by which the solid metals' calculated surface energies exceed their liquids' measured surface tensions), and were 0.76 J/m² too high on average, most of all on nitrides, SiC and diamond, and their differences were worse than predicting none (1.04 against 0.54 J/m²). The dipole is unchecked. Where two metals' barriers were calculated to differ by 0.65 eV or more, the measured difference was typically a third of that, so a ranking of metals is the calculation's, and may not hold in real contacts. The 25 electron barriers that were calculated at 0.6 eV or less, with 1.5 eV or more for holes, were 0.5 eV too low on average. About a fifth of the library was added after this comparison: most of its magnets, ordered alloys and semimetals, every crystal of over 24 atoms, and those with Pr, Nd or a noble gas. Eleven electron barriers with those metals, seven of them Cr's, were then 0.77 eV off, or 0.43 without Cr on BN, which was 2.2 eV too low. Three more were stopped unfinished.", "properties": {"electron barrier": {"bar": "missed, with an error in a change of substrate of 0.63 eV, against a bar of 0.40 and 1.31 for predicting no change", "least_change_taken_as_resolved": "0.65 eV"}, "hole barrier": {"bar": "missed, with an error in a change of substrate of 0.80 eV, against a bar of 0.40 and 1.71 for predicting no change", "least_change_taken_as_resolved": "0.8 eV"}}, "failed": {"a barrier's change between two metals on one substrate": "an error of 0.44 eV, against a bar of 0.40 and 0.38 for predicting no change", "work of separation": "an error in a change of 1.04 J/m², against a bar of 0.45 and 0.54 for predicting no change"}}, "warnings": ["Under this face, InGaAs₂'s ordered cell has planes with unlike shares of In and Ga, where a random alloy's are alike. So its bare levels and the values belong to this ordering and ending, and needn't be the alloy's.", "The 4f electrons of Er are held in the core, as for a trivalent atom, by pslibrary's PAW files with an added f projector that was set by agreement with VASP.", "InGaAs₂ is a small ordered cell, which stands for a crystal whose mixed atoms are usually disordered. Its gap and band edges may differ from a random one's by a few tenths of an eV.", "Nothing tests how far the two crystals would react in time, or whether this interface could be grown. Other faces, endings or oxygen contents can give very different values."], "caution": "Some of these results are doubtful; see the notes after them.", "substrate": {"formula": "InGaAs2", "space_group": "P-4m2", "lattice_lengths_A": [4.129, 4.129, 5.929], "face": "(001)", "cells_in_the_ending": 2, "outer_planes_before_relaxing": "Ga, As₂ at 1.4 Å, In₂ at 3.0 Å", "on_the_relaxed_bare_face": "each element's outermost atom lies at a depth of 0.0 Å for Ga, 0.0 Å for As and 1.8 Å for In", "hse06_gap_eV": 0.56, "r2scan_rvv10_gap_without_spin_orbit_coupling_eV": 0.33, "spin_orbit_coupling_included": true, "bare_ionisation_energy_eV": 4.89, "bare_electron_affinity_eV": 4.33}, "film": {"formula": "ErMg", "space_group": "Pm-3m", "lattice_lengths_A": [3.749, 3.749, 3.749], "face": "(100)", "cells_in_the_ending": 1, "outer_planes_before_relaxing": "Er, Mg at 1.9 Å", "on_the_relaxed_bare_face": "each element's outermost atom lies at a depth of 0.0 Å for Er and 1.8 Å for Mg", "note": "The lattice lengths are the unstrained crystal's, and the bare levels the strained film's.", "bare_work_function_eV": 3.08}, "fit": "5 cells of ErMg(100) on 4 of InGaAs₂(001), with [02-1] along [010], in 68.2 Å² and 104 atoms; the film is strained by −1.5% and −1.5% in the plane and +2.0% along its normal", "values": {"electron_barrier_eV": 0.04, "hole_barrier_eV": 0.52, "work_of_separation_J_per_m2": 3.18, "shortest_distance_across_A": 2.67, "interface_dipole_eV": -1.28}, "standard_errors": {"electron_barrier_eV": 0.2, "hole_barrier_eV": 0.2, "interface_dipole_eV": 0.2}, "definitions": {"electron_barrier_eV": "The substrate's conduction edge less the Fermi level.", "hole_barrier_eV": "The Fermi level less the substrate's valence edge.", "work_of_separation_J_per_m2": "The energy to part the interface into two relaxed slabs, with the film still strained.", "shortest_distance_across_A": "The shortest distance between an atom of the substrate and one of the film.", "interface_dipole_eV": "How far joining raises the film's levels against the substrate's, from where a common vacuum level puts them.", "standard_errors": "Rough allowances for tied endings, a field in a slab, charge in r²SCAN's bands or a semimetal's gap on the k-mesh. They aren't statistical, and leave out the method's own error."}, "search": ["the learned potential PET-MAD, with D3's dispersion, relaxed 32 placings of 4 pairs of endings, and has a work of separation of 3.05 J/m² for this one", "InGaAs₂(001) is made neutral by a partly filled outer plane, and ends, before relaxing and in 2 cells of its face, in Ga, As₂ at 1.4 Å, In₂ at 3.0 Å", "ErMg ends, before relaxing and in one cell of its face, in Er, Mg at 1.9 Å", "InGaAs₂'s indices are on its ordered cell's axes, and its (001) is the (100) face of its parent zincblende", "the potential has no spin, and was given Y in place of Er"], "other_endings": ["in the same DFT with InGaAs₂ ending in In, As₂ at 1.6 Å, Ga₂ at 3.0 Å, which ranks 0.63 J/m² behind: electron barrier −0.02 eV, hole barrier 0.58 eV, dipole −0.88 eV and work of separation 2.58 J/m², with a bare ionisation energy of 4.54 eV for InGaAs₂ and Mg–As nearest across (its joined cell's furthest atom, of As, moved 3.72 Å; less sure, for charge in r²SCAN's own bands, a negative barrier, a rearranged joined cell and the start of a reaction or of mixing)", "in the same DFT with ErMg ending in Mg, Er at 1.9 Å, which ranks 1.73 J/m² behind: electron barrier −0.20 eV, hole barrier 0.76 eV, dipole −0.60 eV and work of separation 1.49 J/m², with a bare work function of 3.53 eV for ErMg and Mg–As nearest across (its joined cell's furthest atom, of Mg, moved 2.13 Å; less sure, for charge in r²SCAN's own bands, a negative barrier, a rearranged joined cell and a rearranged bare slab)"], "bonding": "shortest distance across 2.67 Å (Er–As, the film's atom first); contacts within 1.17 times their covalent radii and 0.7 Å of both atoms' shortest: Er–As 23.5 per nm² at 2.67–2.81 Å, Mg–As 4.4 per nm² at 2.75–2.95 Å, Er–Ga 8.8 per nm² at 2.80–3.36 Å, Er–In 2.9 per nm² at 3.13–3.31 Å", "structure": {"cell_A": [[0.0, 8.257, 0.0], [-8.257, 0.0, 0.0], [0.0, 0.0, 50.4]], "symbols": "Ga As As In In As As Ga Ga As As In In As As Ga Ga As As In In As As Ga Ga As As In In As As Ga Ga As As In In As As Ga Ga As As In In As As Ga Ga As As In In As As Ga Ga As As In In As As Ga Mg Er Mg Er Mg Er Mg Er Mg Er Mg Er Mg Er Mg Er Mg Er Mg Er Mg Er Mg Er Mg Er Mg Er Mg Er Mg Er Mg Er Mg Er Mg Er Mg Er", "substrate_atoms": 64, "positions_from_the_learned_potential_A": [[-2.06, 6.19, 6.71], [-6.2, 4.36, 6.74], [-2.07, 3.89, 6.74], [-0.0, 8.25, 8.43], [-0.0, 4.12, 8.43], [-8.25, 6.19, 10.05], [-0.0, 2.06, 10.05], [-2.06, 6.19, 11.41], [-2.06, 2.06, 11.41], [-6.19, 4.13, 12.77], [-2.06, 4.13, 12.77], [0.0, 0.0, 14.37], [0.0, 4.13, 14.37], [0.0, 6.19, 15.97], [0.0, 2.06, 15.97], [-2.06, 6.19, 17.33], [-2.06, 2.06, 17.33], [-6.19, 4.13, 18.7], [-2.06, 4.13, 18.7], [0.0, 0.0, 20.3], [0.0, 4.13, 20.3], [0.0, 6.19, 21.9], [0.0, 2.06, 21.9], [-2.06, 6.19, 23.26], [-2.06, 2.06, 23.26], [-6.2, 4.11, 24.65], [-2.13, 4.18, 24.61], [-8.22, 7.55, 26.2], [-0.04, 4.62, 26.15], [-1.95, 7.07, 29.14], [-0.15, 3.74, 29.38], [-0.55, 2.25, 27.22], [-6.19, 2.06, 6.71], [-2.07, 0.23, 6.74], [-6.19, 8.02, 6.74], [-4.13, 4.12, 8.43], [-4.13, 8.25, 8.43], [-4.12, 2.06, 10.05], [-4.13, 6.19, 10.05], [-6.19, 2.06, 11.41], [-6.19, 6.19, 11.41], [-2.06, 0.0, 12.77], [-6.19, 0.0, 12.77], [-4.13, 4.13, 14.37], [-4.13, 0.0, 14.37], [-4.13, 2.06, 15.97], [-4.13, 6.19, 15.97], [-6.19, 2.06, 17.33], [-6.19, 6.19, 17.33], [-2.06, 0.0, 18.7], [-6.19, 0.0, 18.7], [-4.13, 4.13, 20.3], [-4.13, 0.0, 20.3], [-4.13, 2.06, 21.9], [-4.13, 6.19, 21.9], [-6.19, 2.06, 23.26], [-6.19, 6.19, 23.26], [-2.04, 8.22, 24.7], [-6.19, 8.25, 24.61], [-4.15, 4.02, 26.29], [-4.16, 8.1, 26.32], [-3.23, 2.06, 27.98], [-5.1, 5.42, 28.51], [-6.94, 0.71, 28.14], [-3.55, 2.09, 43.69], [-6.03, 2.91, 41.66], [-3.55, 2.09, 39.69], [-6.03, 2.91, 37.74], [-3.55, 2.09, 35.83], [-6.03, 2.91, 33.86], [-3.62, 2.06, 31.96], [-5.84, 2.9, 29.62], [-0.24, 3.74, 43.69], [-2.72, 4.56, 41.66], [-0.24, 3.74, 39.69], [-2.72, 4.56, 37.74], [-0.25, 3.74, 35.83], [-2.76, 4.56, 33.85], [-0.19, 3.84, 31.96], [-2.74, 4.52, 29.7], [-1.9, 7.04, 43.69], [-4.37, 7.87, 41.66], [-1.9, 7.04, 39.69], [-4.38, 7.87, 37.74], [-1.9, 7.04, 35.83], [-4.37, 7.85, 33.85], [-1.91, 6.95, 31.83], [-4.46, 8.02, 29.43], [-6.85, 0.44, 43.69], [-1.07, 1.26, 41.66], [-6.85, 0.44, 39.69], [-1.07, 1.26, 37.74], [-6.85, 0.44, 35.83], [-1.06, 1.24, 33.86], [-6.79, 0.37, 31.76], [-1.16, 1.27, 30.01], [-5.2, 5.39, 43.69], [-7.68, 6.21, 41.66], [-5.2, 5.39, 39.69], [-7.68, 6.22, 37.74], [-5.2, 5.39, 35.83], [-7.67, 6.25, 33.89], [-5.25, 5.45, 31.76], [-7.62, 6.3, 29.23]], "relaxed_positions_A": [[-2.06, 6.19, 6.71], [-6.2, 4.36, 6.74], [-2.07, 3.89, 6.74], [-0.0, 8.25, 8.43], [-0.0, 4.12, 8.43], [-8.25, 6.19, 10.05], [-0.0, 2.06, 10.05], [-2.06, 6.19, 11.41], [-2.06, 2.06, 11.41], [-6.19, 4.13, 12.77], [-2.06, 4.13, 12.77], [0.0, 0.0, 14.37], [0.0, 4.13, 14.37], [0.0, 6.19, 15.97], [0.0, 2.06, 15.97], [-2.06, 6.19, 17.33], [-2.06, 2.06, 17.33], [-6.19, 4.13, 18.7], [-2.06, 4.13, 18.7], [0.0, 0.0, 20.3], [0.0, 4.13, 20.3], [0.0, 6.19, 21.9], [0.0, 2.06, 21.9], [-2.06, 6.19, 23.26], [-2.06, 2.06, 23.26], [-6.11, 4.12, 24.63], [-2.14, 4.15, 24.68], [-8.35, 7.65, 26.26], [-0.0, 4.74, 26.09], [-1.88, 6.95, 28.83], [-0.18, 3.67, 28.8], [0.61, 2.2, 26.79], [-6.19, 2.06, 6.71], [-2.07, 0.23, 6.74], [-6.19, 8.02, 6.74], [-4.13, 4.12, 8.43], [-4.13, 8.25, 8.43], [-4.12, 2.06, 10.05], [-4.13, 6.19, 10.05], [-6.19, 2.06, 11.41], [-6.19, 6.19, 11.41], [-2.06, 0.0, 12.77], [-6.19, 0.0, 12.77], [-4.13, 4.13, 14.37], [-4.13, 0.0, 14.37], [-4.13, 2.06, 15.97], [-4.13, 6.19, 15.97], [-6.19, 2.06, 17.33], [-6.19, 6.19, 17.33], [-2.06, 0.0, 18.7], [-6.19, 0.0, 18.7], [-4.13, 4.13, 20.3], [-4.13, 0.0, 20.3], [-4.13, 2.06, 21.9], [-4.13, 6.19, 21.9], [-6.19, 2.06, 23.26], [-6.19, 6.19, 23.26], [-2.15, 8.23, 24.71], [-6.26, 8.25, 24.59], [-4.15, 3.91, 26.44], [-4.27, 8.12, 26.39], [-3.46, 2.06, 28.52], [-5.06, 5.31, 28.64], [-6.56, 0.43, 28.08], [-3.46, 2.02, 43.29], [-5.94, 2.85, 41.27], [-3.46, 2.02, 39.29], [-5.94, 2.85, 37.35], [-3.46, 2.02, 35.43], [-5.92, 2.83, 33.56], [-3.44, 2.0, 31.64], [-5.91, 2.85, 29.59], [-0.16, 3.67, 43.29], [-2.64, 4.5, 41.27], [-0.16, 3.67, 39.29], [-2.64, 4.5, 37.35], [-0.16, 3.67, 35.43], [-2.67, 4.51, 33.55], [-0.13, 3.71, 31.62], [-2.64, 4.48, 29.67], [-1.81, 6.97, 43.29], [-4.29, 7.8, 41.27], [-1.81, 6.98, 39.29], [-4.29, 7.8, 37.35], [-1.81, 6.98, 35.43], [-4.28, 7.8, 33.55], [-1.75, 7.0, 31.57], [-4.31, 7.83, 29.51], [-6.76, 0.37, 43.29], [-0.99, 1.19, 41.27], [-6.76, 0.37, 39.29], [-0.99, 1.2, 37.35], [-6.77, 0.37, 35.43], [-0.98, 1.22, 33.56], [-6.79, 0.3, 31.59], [-0.99, 1.16, 29.44], [-5.11, 5.32, 43.29], [-7.59, 6.15, 41.27], [-5.11, 5.32, 39.29], [-7.59, 6.15, 37.35], [-5.11, 5.32, 35.43], [-7.6, 6.14, 33.6], [-5.2, 5.35, 31.59], [-7.59, 6.2, 29.14]], "largest_force_eV_per_A": 0.051}, "notes_on_the_results": {"known_limit": "Against measurements of liquid metals on crystals with a gap, this method's works of separation did worse than predicting no change. They are those of ideal, clean faces, and can be many times the measured ones, above all on diamond, SiC and nitrides. Where our DFT code holds a lanthanide's 4f shell in the core, it uses pslibrary's PAW files with an added f projector. That projector was set by agreement with VASP, so a repeat in VASP isn't wholly independent. ", "warnings": ["InGaAs₂'s bare levels, and so the dipole, are those of its partly filled plane, and may be far from a real surface's. So may the line-up, where the crystals hardly bond.", "The Fermi level has reached r²SCAN's own conduction band, whose carriers hold it back, so the barriers are less sure. The edges are read just behind the relaxed atoms.", "The joined cell has rearranged, moving an atom of Ga in InGaAs₂ by 3.6 Å, and another search could end elsewhere.", "The crystals have begun to react or mix, and the values include that. These atoms have lost at least half of their shortest bonds to their own crystal, and are bonded to the other: 2 As of InGaAs₂ (from In to Er) and 2 Ga of InGaAs₂ (from As to Er)."]}, "run_times": ["structure search with the learned potential PET-MAD and D3 (104 atoms): 228 s on 16 vCPUs (AMD EPYC).", "r²SCAN+rVV10 potentials and edges of a bulk crystal in our DFT code (4 atoms): 6 s on 16 vCPUs (AMD EPYC).", "HSE06 band edges of a bulk crystal in our DFT code (4 atoms): 7 s on 16 vCPUs (AMD EPYC).", "r²SCAN+rVV10 relaxation of a slab in our DFT code, 7 runs (40 to 104 atoms): 50 to 441 s each on 16 vCPUs (AMD EPYC, Intel Xeon).", "r²SCAN+rVV10 single point of a slab in our DFT code, 7 runs (40 to 104 atoms): 49 to 493 s each on 16 vCPUs (AMD EPYC, Intel Xeon)."]}